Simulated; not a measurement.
{"formula": "La2PH3", "space_group": "P-3m1", "property": "band gap", "method": {"name": "HSE06, without phonons or spin–orbit coupling, but for the values that name the coupling", "program": "dft", "known_error": "In our tests on 150 semiconductors to which it gave 1 to 4 eV, HSE06 missed the measured gap by 0.3 eV on average, and was up to about 1 eV too narrow in ionic ones."}, "notes": ["HSE06's band edges were sought on its k-mesh, at points where the ground state's bands lie at or near their edges, and where its own levels pointed to a narrower gap. So a place that symmetry doesn't fix is usually taken from those bands, and is only rough.", "Coordinates of k are in the reciprocal axes of the conventional cell."], "values": {"band_gap_eV": 1.51, "gap_type": "indirect", "valence_top_at": "near k = (0.1, 0, 0)", "conduction_bottom_at": "L", "least_direct_gap_eV": 1.98, "least_direct_gap_at": "L", "band_gap_with_spin_orbit_eV": 1.51}, "structure": {"cell": {"a": 4.114, "c": 6.699}, "sites": [["La", "2d", "1/3", "2/3", 0.2713], ["P", "1a", 0, 0, 0], ["H", "1b", 0, 0, 0.5], ["H", "2d", "1/3", "2/3", 0.6382]], "relaxed_in": "r²SCAN", "starting_structure": "a guess, made by putting other elements into another crystal's structure, and relaxing or resizing it with learned potentials"}, "ground_state": {"method": "r²SCAN", "program": "dft", "energy_above_hull_meV_per_atom": 0, "band_gap_eV": 1.31, "magnetic_order": "none"}, "notes_on_the_results": {"notes": ["Spin–orbit coupling doesn't change the gap in r²SCAN on this structure, and so is taken not to change HSE06's."]}, "run_times": {"this_property": ["HSE06 single point with band energies (6 atoms, 196 k-points, bands at 3 k-points): 8 s on 16 vCPUs (AMD EPYC).", "r²SCAN+SOC single point with band energies (6 atoms, 144 k-points, with a search for the band edges over many further k-points): 5 s on 16 vCPUs (AMD EPYC).", "Together these used 3.5 vCPU-minutes.", "Of these, the runs added for a study of the band edges with spin–orbit coupling (methods run: r²SCAN+SOC) used 80 vCPU-seconds.", "A calculation may also rest on runs that weren't added for it."]}}